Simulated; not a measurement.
{"reaction": "Al(CH3CH(CH3)O)(CH3)(OH) + H2O → Al(CH3CH(CH3)O)(OH)2 + CH4", "what": "Protolysis in the gas: the OH of H2O takes the place of CH3 on Al, and that leaves with its H.", "abbreviations": {"CH3CH(CH3)O": "isopropoxide"}, "about": "One reaction of two uncharged molecules in the gas. The first is a precursor for atomic layer or chemical vapour deposition, a fragment of one or the product of its earlier exchanges, and the other a co-reactant, etchant, by-product or radical that it may meet. Such reactions run where doses overlap, and are only analogues of those on a surface. The reaction was listed by rule, so the same pair may react faster in another way, and its molecules may never have been made. Each is taken as a monomer, though some, such as BH3 and many of Al's, dimerise. Formulas show which atoms are joined, and no multiple bonds.", "method": {"program": "PySCF 2.15.1, in Gaussian basis sets with density fitting. Elements beyond Kr have scalar-relativistic core potentials, and lighter ones no relativity.", "search": "The learned potential OrbMol-v2 searched each molecule's shapes, conformers and spins. It sought the path from random guesses with the bonds half made, and by drawing the free molecules together, and followed each saddle down on both sides. Isomers of one complex are taken to interconvert freely.", "structures": "The lowest few forms of each molecule and the lowest path's saddles were relaxed in ωB97X-D3(BJ), in def2-TZVP with def2-SVP on C and H. So were that path's intermediates, and the reactants' complex and the deepest one where the potential binds them by over 34 kJ/mol, in one whole spin. That functional also gave the harmonic vibrations (by finite differences), the dipoles, the Mayer bond orders and the Hirshfeld charges, whose free atoms are spherical, spin-restricted Hartree–Fock ones.", "energies": "Single points on those structures in def2-TZVPD, with no counterpoise correction. ωB97M-V is the main method, and each molecule has the spin that is lowest in it. Open shells are unrestricted, and so is a singlet saddle, pair's complex or molecule with a partly filled d shell, where ωB97X-D3(BJ) finds that lower. Those states were tested for stability only in that functional, from which the others start. The d⁰ molecules of Cr, Ru and Os were tested too, unless a doubt says otherwise, but are taken as open shells only where all four functionals prefer that by 8 kJ/mol or more, since exact exchange favours it. Other singlet molecules are restricted and untested. r²SCAN has no exact exchange, and usually puts barriers too low. Spin–orbit coupling is left out, but for the levels of free O, OH and halogen atoms, which are from separate first-order PBE0 runs in our DFT code.", "CCSD(T)": "On restricted Hartree–Fock orbitals with a frozen core, in def2-TZVPP, plus MP2's change on going to def2-QZVPP. It isn't extrapolated to a complete basis. Transition metals' outer s and p shells, and the d shells of Ga to Br and In to I, are correlated in these valence bases with no counterpoise correction, which overbinds their saddles and complexes (by up to 26 kJ/mol, or 39%, in a few tests in MP2).", "thermal_terms": "Ideal gases at 1 bar, of rigid rotors with unscaled harmonic vibrations, each in one conformer. The entropy of modes under about 100 cm⁻¹ is damped by Grimme's formula. All the methods share these terms.", "rates": "Transition-state theory from the free reactants over each saddle, with Eckart's tunnelling. That is in series with their meeting, as hard spheres 5 Å across, and with the products' parting, by detailed balance with such a meeting (or for a single product, with its falling apart at kT/h). They're forward rates, in the limit of high pressure, with any complex in a steady state. An error of 10 kJ/mol changes one eightfold at 300 °C. The shared entropies' error can be tenfold too, and isn't in the spread."}, "known_errors": ["Against measurements on small molecules, ωB97M-V missed three of our five marks. Its reaction enthalpies are off by 7 kJ/mol on average (8%) in 27 cases with no transition metal, which passed, and by 20 (24%) in 14 with one, which missed. Its 16 rates of abstraction are off threefold on average, which passed. Its 12 other rates are off twentyfold, and their changes between like cases by 106%, which missed. The worst are its only two of transition metals: Ti(NMe2)4 with NH3 is ten million times too slow, for no known reason, and Fe(CO)4 with H2, which changes spin, 20,000 times too fast. Its 20 activation energies are off by 7 kJ/mol (42%), which missed. In that order CCSD(T), which lacks that Ti case, is off by 6%, 16%, elevenfold, eightfold and 21%. Four more cases have no calculated rate. Nearly all the rates are of silanes and germanes, and none is of Mo, W, Ru, Rh or Ir, nor of an exchange between centres, a silylation, an addition to an oxo or a transfer of O.", "In 47 random cases with a rate, most of them small, a separate search from other random starts gave one over ten times higher in 1 (2%), by 300,000 times, and over ten times lower in 2.", "DFT refines only the potential's lowest saddle for a stage, unless that fails. "], "molecules": {"Al(CH3CH(CH3)O)(CH3)(OH)": {"spin": "singlet", "reacting_bonds": ["Al–C 1.94 Å, order 1.11"], "charges_e": ["Al +0.64"], "dipole_D": 1.19, "symmetry_number": 1}, "H2O": {"spin": "singlet", "reacting_bonds": ["H–O 0.96 Å, order 1.00"], "dipole_D": 2.05, "symmetry_number": 2}, "Al(CH3CH(CH3)O)(OH)2": {"spin": "singlet", "reacting_bonds": ["Al–O 1.69 Å, order 1.24"], "charges_e": ["Al +0.69"], "dipole_D": 0.33, "symmetry_number": 1}, "CH4": {"spin": "singlet", "reacting_bonds": ["H–C 1.10 Å, order 1.00"], "dipole_D": 0.0, "symmetry_number": 12}}, "reaction_enthalpy_at_298_K_kJ_mol": {"ωB97M-V": -129.8, "PW6B95-D3(BJ)": -132.4, "PBE0-D3(BJ)": -124.9, "r²SCAN-D4": -135.0, "CCSD(T)": -133.3, "range": "10.1 kJ/mol, 8% of their mean size", "signs": "agree"}, "of_which_zero_point_kJ_mol": 4.3, "reaction_entropy_at_298_K_J_mol_K": -23.1, "ωB97M-V_reaction_free_energy_at_1_bar_kJ_mol": {"100 °C": -121.5, "200 °C": -119.5, "300 °C": -117.5, "400 °C": -115.4}, "paths": [{"whole_spin": "singlet", "tries": 224, "path": "The lowest found. A lower one may exist.", "stages": [{"saddle_between": "the reactants' complex and the products' complex, by descents on the potential, whose saddle is like this one", "imaginary_mode_cm-1": "1257i", "enthalpy_over_the_free_reactants_at_298_K_kJ_mol": {"ωB97M-V": -3.1, "PW6B95-D3(BJ)": -2.9, "PBE0-D3(BJ)": -11.9, "r²SCAN-D4": -22.6, "CCSD(T)": 0.9, "range": "23.5 kJ/mol, 284% of their mean size", "signs": "too near zero to tell"}, "of_which_zero_point_kJ_mol": -0.4, "entropy_at_298_K_J_mol_K": -157.2, "parting": ["Al–C 2.11 Å, order 0.69", "H–O 1.19 Å, order 0.49"], "forming": ["Al–O 1.86 Å, order 0.69", "H–C 1.49 Å, order 0.37"], "other_bonds_between_the_two": ["Al–H 1.80 Å, order 0.14"], "charge_on_the_first_reactants_atoms_e": -0.04, "structure_Å": "Al 0.00 0.00 0.00; C -0.20 2.09 0.14; H -0.12 2.47 1.17; H 0.81 2.15 -0.31; H -0.79 2.82 -0.45; C 1.76 -2.51 -1.54; H 0.89 -3.13 -1.80; H 2.66 -2.99 -1.98; H 1.88 -2.50 -0.45; C 1.59 -1.09 -2.07; H 1.48 -1.13 -3.17; C 2.78 -0.20 -1.73; H 3.71 -0.60 -2.17; H 2.63 0.82 -2.12; H 2.92 -0.15 -0.64; O 0.39 -0.52 -1.57; O 0.85 -0.64 1.33; H 0.65 -0.44 2.25; O -1.86 0.08 0.09; H -1.37 1.17 0.05; H -2.34 -0.15 -0.71"}], "lowest_complexes_found": [{"what": "the reactants' complex", "enthalpy_over_the_free_reactants_at_298_K_kJ_mol": {"ωB97M-V": -73.2, "PW6B95-D3(BJ)": -71.0, "PBE0-D3(BJ)": -72.7, "r²SCAN-D4": -76.9, "range": "5.9 kJ/mol, 8% of their mean size", "signs": "agree"}, "entropy_at_298_K_J_mol_K": -144.7, "parting": ["Al–C 1.96 Å, order 1.08", "H–O 0.97 Å, order 0.95"], "forming": ["Al–O 2.01 Å, order 0.50", "H–C 3.04 Å, order 0.00"], "charge_on_the_first_reactants_atoms_e": -0.24}]}], "rates": {"°C": [100, 200, 300, 400], "log10_rate_constant_cm3_per_molecule_and_s": {"ωB97M-V": [-14.1, -14.0, -13.9, -13.8], "PW6B95-D3(BJ)": [-14.1, -14.0, -13.9, -13.8], "PBE0-D3(BJ)": [-12.9, -13.1, -13.1, -13.2], "r²SCAN-D4": [-11.4, -11.9, -12.2, -12.3], "CCSD(T)": [-14.5, -14.3, -14.2, -14.1], "range": [3.1, 2.4, 2.0, 1.8]}, "ωB97M-V_log10_chance_per_collision": [-4.8, -4.8, -4.8, -4.7], "ωB97M-V_limited_at_300_°C_by": "a saddle", "ωB97M-V_tunnelling_factor_at_the_highest_saddle": [1.2, 1.1, 1.1, 1.0]}, "run_times": ["search over shapes, conformers and spins, with the learned potential OrbMol-v2, 4 runs (3 to 18 atoms): 9 to 79 s each on 4 vCPUs (AMD EPYC, Intel Xeon).", "ωB97X-D3(BJ) relaxations and vibrations, and single points in four functionals, in PySCF, 2 runs (16 to 18 atoms): 725 to 1,331 s each on 8 vCPUs (AMD EPYC).", "ωB97X-D3(BJ) relaxations and vibrations, and single points in four functionals, in PySCF, 2 runs (3 to 5 atoms): 15 to 18 s each on 4 vCPUs (AMD EPYC).", "search for a reaction's path, with the learned potential OrbMol-v2, 2 runs (21 atoms): 750 to 863 s each on 16 vCPUs (AMD EPYC).", "ωB97X-D3(BJ) saddle search and vibrations, and single points in four functionals, in PySCF (21 atoms): 1,125 s on 8 vCPUs (AMD EPYC).", "ωB97X-D3(BJ) relaxation of a complex, its vibrations, and single points in four functionals, in PySCF (21 atoms): 1,132 s on 8 vCPUs (AMD EPYC).", "CCSD(T) in a triple-zeta basis, and MP2 in that and a quadruple-zeta one, in PySCF (21 atoms): 3,996 s on 32 vCPUs (AMD EPYC).", "CCSD(T) in a triple-zeta basis, and MP2 in that and a quadruple-zeta one, in PySCF, 2 runs (16 to 18 atoms): 1,573 to 2,549 s each on 16 vCPUs (AMD EPYC, Intel Xeon).", "CCSD(T) in a triple-zeta basis, and MP2 in that and a quadruple-zeta one, in PySCF, 2 runs (3 to 5 atoms): 5 to 7 s each on 4 vCPUs (AMD EPYC)."]}